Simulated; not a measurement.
{"formula": "Fr2Na3H5", "space_group": "C2/m", "property": "effective masses", "method": {"name": "r²SCAN without spin–orbit coupling or phonons, as the bare bands' conductivity masses, averaged over each edge's carriers at 300 K", "program": "The DFT code and BoltzTraP2 26.3.1"}, "notes": ["A carrier's mass is the harmonic mean over directions.", "The distance to the next band is the least at one k-point, among the states within 0.1 eV of the edge.", "Coordinates of k are in the reciprocal axes of the conventional cell.", "The remaining notes are on the crystal's structure and ground state.", "Nearly all the compounds of Fr from which the hull is built are copies of like elements' compounds, so a missing competing phase is likelier than usual.", "The gap in r²SCAN is typically 20 to 30% too narrow, by our tests."], "caution": "Some of these results are doubtful; see the notes after them.", "values": {"electron_mass_mₑ": 0.55, "electron_masses_by_direction_mₑ": {"along b": 0.46, "at 10° from c": 0.54, "at 10° from the normal to the bc plane": 0.69}, "electron_density_of_states_mass_mₑ": 0.91, "effective_density_of_conduction_states_at_300_K_per_cm3": 2.2e+19, "conduction_bottom_at": "near k = (1, 0.41, −0.5)", "distance_to_the_next_conduction_band_eV": 0.37, "hole_mass_mₑ": 3.3, "hole_masses_by_direction_mₑ": {"at 9° from the normal to the ab plane": 2.1, "at 9° from a": 4.5, "along b": 5.1}, "hole_density_of_states_mass_mₑ": 6.3, "effective_density_of_valence_states_at_300_K_per_cm3": 4e+20, "valence_top_at": "near k = (1, 0.41, −0.5)", "distance_to_the_next_valence_band_eV": 0.04}, "structure": {"cell": {"a": 13.862, "b": 4.022, "c": 9.049, "beta": 116.57}, "sites": [["Fr", "4i", 0.1874, 0, 0.7411], ["Na", "2a", 0, 0, 0], ["Na", "4i", 0.4401, 0, 0.6885], ["H", "2d", 0, 0.5, 0.5], ["H", "4i", 0.1292, 0, 0.2949], ["H", "4i", 0.4097, 0, 0.0692]], "relaxed_in": "r²SCAN", "starting_structure": "a guess, made by putting other elements into another crystal's structure, with its cell estimated from like compounds, by learned potentials and a fit to DFT's volumes"}, "ground_state": {"method": "r²SCAN", "program": "dft", "energy_above_hull_meV_per_atom": 37, "magnetic_order": "none"}, "notes_on_the_results": {"on_the_method": {"known_error": "We have no test on bands as narrow as its holes', whose masses depend strongly on the functional, and whose real carriers often hop as small polarons, while in our tests the electrons' masses of 12 semiconductors were 8% off HSE06's."}}, "run_times": {"this_property": ["r²SCAN single point with band energies, 2 runs (10 atoms, 48 k-points): 10 s (bands at 1 k-point) and 26 s (bands at 69 k-points) on 4 vCPUs (Intel Xeon).", "r²SCAN single point with band energies, 4 runs (10 atoms, 48 k-points): from 18 s (bands at 279 k-points) to 28 s (bands at 259 k-points) on 16 vCPUs (Intel Xeon), summing to 94 s.", "BoltzTraP2, band interpolation and Boltzmann transport (10 atoms, 5 bands, 575 irreducible k-points): 7 s on 4 vCPUs (AMD EPYC).", "Together these used 28 vCPU-minutes."]}}